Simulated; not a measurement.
{"property": "segregation of a dopant, solute or vacancy to a planar fault", "host": "InP", "host_structure": "zinc-blende", "fault": "antiphase boundary on (1 1 0)", "guest": "As on a site of In, neutral", "series": ["Guests on sites of In at the antiphase boundary on (1 1 0) in zinc-blende InP"], "definition": "A segregation energy is that of the cell with the guest at a site, less that with it at the reference, 7.3 Å from the fault's middle. A negative one means that the fault binds the guest. The two elements change places across the boundary, so that as built like atoms bond, as many of each. As the clean fault relaxed, its two sides moved 0.7 Å sideways from the ideal structure's. The record is for this charge alone, which needn't be the stable one.", "method": "r²SCAN, with plane waves and PAW, in a fixed periodic cell of 192 sites, in which the faults lie 17 Å apart and the guest 11.8 Å from its images. The learned potential PET-MAD, which knows no charge, relaxed 16 starts, with the guest or its neighbours pushed off each site. r²SCAN relaxed every atom, from each ideal site, and from six pushes of the guest or a neighbour, shaken and without symmetry. The plane waves faded out smoothly about a cutoff of 390 eV, with Gaussian smearing of 0.01 eV, and energies are taken to zero width. The k-mesh was 2×2×1, shifted off Γ. The DFT code's search for lower electronic states ran on each final structure, and included magnetic ones. HSE06 and PBEsol repeated the main sites as single points on r²SCAN's structures, at 300 and 300 eV. The structures were scaled by 0.995 for PBEsol, which brings the pure host to that functional's own volume. There is no spin–orbit coupling, and no vibration or temperature. Neighbours are listed out to 3.12 Å, or to 1.22 times the nearest one's distance if that is more.", "known_errors": "No segregation energy has been checked against a measurement. Wider or longer cells moved ten guests' energies by 0.003 eV (3%) on average, and at most by 0.019. A search with about three times the starts, and harder shakes, changed one of 32 cases drawn at random by over 0.01 eV: an interstitial H, by 0.08. None of those guests had a lone pair.", "segregation_energy_on_the_site_nearest_the_fault's_middle_eV": {"r2SCAN": -0.609, "HSE06": -0.616, "PBEsol": -0.508}, "agreement": "The methods agree on the sign. They span 0.108, or 19% of their mean size.", "sites": [{"height_ang": -1.02, "segregation_energy_eV": {"r2SCAN": -0.609, "HSE06": -0.616, "PBEsol": -0.508}, "r2SCAN": {"without_the_guest": {"neighbours_ang": "1 P at 2.552, 2 P at 2.594, 1 In at 2.752", "bader_charge_e": 0.67}, "neighbours_ang": "1 P at 2.416, 2 P at 2.633, 1 In at 2.770", "move_off_the_site_ang": 0.2, "bader_charge_e": 0.08, "gap_on_a_mesh_that_misses_the_band_edges_eV": 0.98}}, {"height_ang": -3.08, "segregation_energy_eV": {"r2SCAN": -0.211, "HSE06": -0.246, "PBEsol": -0.153}, "r2SCAN": {"without_the_guest": {"neighbours_ang": "2 P at 2.554, 1 P at 2.573, 1 P at 2.616", "bader_charge_e": 0.97}, "neighbours_ang": "2 P at 2.450, 1 P at 2.463, 1 P at 2.851", "move_off_the_site_ang": 0.13, "bader_charge_e": 0.38, "gap_on_a_mesh_that_misses_the_band_edges_eV": 1.04}}, {"height_ang": -5.27, "segregation_energy_eV": {"r2SCAN": -0.019}, "r2SCAN": {"without_the_guest": {"neighbours_ang": "1 P at 2.545, 1 P at 2.551, 2 P at 2.558", "bader_charge_e": 0.97}, "neighbours_ang": "1 P at 2.471, 3 P at 2.567", "move_off_the_site_ang": 0.04, "bader_charge_e": 0.4, "gap_on_a_mesh_that_misses_the_band_edges_eV": 1.06}}, {"height_ang": -7.27, "role": "the reference", "stands_at_eV": 0.0, "r2SCAN": {"without_the_guest": {"neighbours_ang": "3 P at 2.559, 1 P at 2.564", "bader_charge_e": 0.97}, "neighbours_ang": "1 P at 2.521, 2 P at 2.535, 1 P at 2.624", "move_off_the_site_ang": 0.01, "bader_charge_e": 0.41, "gap_on_a_mesh_that_misses_the_band_edges_eV": 1.16}}], "relaxation_volume_at_the_reference_from_the_cell's_pressure_r2SCAN_ang3": 0.3, "clean_fault_r2SCAN": {"energy_mJ_per_m2": 469, "expansion_along_the_normal_ang": 0.007, "volume_for_each_site_ang3": 25.77}, "perfect_crystal_r2SCAN": {"space_group": "F-43m (216)", "unstrained_cell_to_which_the_indices_refer": {"a_ang": 5.907, "b_ang": 5.907, "c_ang": 5.907, "alpha": 90.0, "beta": 90.0, "gamma": 90.0}, "bulk_modulus_at_fixed_shape_and_sites_GPa": 68, "unstrained_gap_eV": 1.03}, "structures_r2SCAN": {"about": "The atoms are those nearest the guest, in Å from it, with z along the fault's normal.", "cell_ang": [[0.0, 11.814, 0.0], [-12.53, 0.0, 0.0], [0.0, 0.0, 33.429]], "at_a_height_of_-1.02_ang": ["As 0.000 0.000 0.000", "P 0.000 -1.472 -1.916", "P 2.274 1.320 0.130", "P -2.275 1.319 0.130", "In -0.001 -1.956 1.962", "P 2.122 2.311 2.081", "P -2.125 2.310 2.081", "In -0.001 -0.015 -4.058", "In 2.117 2.912 -1.928", "In -2.119 2.912 -1.928", "In 2.108 -2.961 -1.916", "In -2.110 -2.960 -1.916", "P -0.001 -0.695 4.200", "In 4.284 -0.217 0.121", "In -4.286 -0.216 0.121", "In -0.001 3.808 2.107", "P 2.070 -3.532 2.082", "P -2.072 -3.532 2.082"], "at_the_reference": ["As 0.000 0.000 0.000", "P 0.000 -1.430 -2.076", "P -2.063 1.469 -0.104", "P 2.064 1.470 -0.104", "P 0.000 -1.505 2.150", "In -2.075 2.941 1.995", "In 2.075 2.941 1.995", "In -2.086 -2.958 2.023", "In 2.086 -2.958 2.023", "In 4.168 -0.003 0.005", "In -4.168 -0.003 0.005", "In 0.000 0.029 -4.175", "In -2.086 -2.933 -2.149", "In 2.087 -2.933 -2.149", "In 0.000 0.007 4.212", "In -2.087 2.969 -2.181", "In 2.087 2.969 -2.182"]}, "run_times": ["r²SCAN relaxation of the perfect crystal, in the DFT code (2 atoms): 7 s on 8 vCPUs (AMD EPYC).", "a search of a boundary's structures on the learned potential PET-MAD (32 atoms): 33 s on 16 vCPUs (Intel Xeon).", "r²SCAN relaxation of a fault, with single points of it and of the perfect crystal, in the DFT code (32 atoms): 157 s on 16 vCPUs (AMD EPYC).", "a search of a guest's sites and forms on the learned potential PET-MAD (192 atoms): 72 s on 16 vCPUs (Intel Xeon).", "r²SCAN runs of the wide cell without a guest, in the DFT code, 2 runs (192 atoms): 34 to 101 s each on 16 vCPUs (AMD EPYC, Intel Xeon).", "r²SCAN relaxation and single point of a guest at one site, in the DFT code, 28 runs (192 atoms): 373 to 2,197 s each on 16 vCPUs (AMD EPYC, Intel Xeon).", "HSE06 single points on r²SCAN's structures, in the DFT code (192 atoms): 1,470 s on 32 vCPUs (AMD EPYC).", "PBEsol search for the perfect crystal's volume, in the DFT code (2 atoms): 4 s on 8 vCPUs (AMD EPYC).", "PBEsol single points on r²SCAN's structures, in the DFT code, 3 runs (192 atoms): 251 to 276 s each on 16 vCPUs (AMD EPYC, Intel Xeon, Intel Xeon 6975P-C)."]}